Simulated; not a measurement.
{"formula": "Ba3GdLuS6", "space_group": "R-3c", "property": "effective masses", "method": {"name": "r²SCAN+rVV10 without spin–orbit coupling or phonons, as the bare bands' conductivity masses, averaged over each edge's carriers at 300 K", "program": "The DFT code and BoltzTraP2 26.3.1", "known_error": "We have no test on magnets, whose masses depend strongly on the functional."}, "notes": ["A carrier's mass is the harmonic mean over directions.", "The distance to the next band is the least at one k-point, among the states within 0.1 eV of the edge.", "A density-of-states mass is that of one band with both spins which would hold as many carriers.", "Spin–orbit coupling on its heavy atoms can change the masses markedly.", "The moments are held in their order, which a real crystal may have lost at 300 K. Another order, even of nearly the same energy, can halve or double a heavy mass.", "Coordinates of k are in the reciprocal axes of the conventional cell.", "The remaining notes are on the crystal's structure and ground state.", "The gap in r²SCAN+rVV10 is typically 20 to 30% too narrow, by our tests.", "r²SCAN+rVV10 can choose the wrong magnetic order, or give one to a crystal that really has none."], "caution": "The crystal's structure or ground state is in some doubt; see the notes after the results.", "structure": {"cell": {"a": 12.154, "c": 14.005}, "sites": [["Ba", "18e", 0.3768, 0, 0.25], ["Gd", "6a", 0, 0, 0.25], ["Lu", "6b", 0, 0, 0], ["S", "36f", 0.0242, 0.1824, 0.3832]], "relaxed_in": "r²SCAN+rVV10", "starting_structure": "a guess, made by putting other elements into another crystal's structure, and relaxing or resizing it with learned potentials"}, "values": {"electron_mass_mₑ": 0.97, "electron_masses_by_direction_mₑ": {"in the ab plane": 6.5, "along c": 0.36}, "electron_density_of_states_mass_mₑ": 3.2, "effective_density_of_conduction_states_at_300_K_per_cm3": 1.4e+20, "conduction_bottom_at": "near k = (0.33, 0.33, 0)", "distance_to_the_next_conduction_band_of_its_spin_eV": 0.31, "distance_to_the_conduction_bottom_of_the_other_spin_eV": 0.24, "hole_mass_mₑ": 2.2, "hole_masses_by_direction_mₑ": {"in the ab plane": 2.4, "along c": 2.0}, "hole_density_of_states_mass_mₑ": 2.3, "effective_density_of_valence_states_at_300_K_per_cm3": 8.9e+19, "valence_top_at": "Γ", "distance_to_the_next_valence_band_of_its_spin_eV": 0.0, "distance_to_the_valence_top_of_the_other_spin_eV": 0.05}, "ground_state": {"method": "r²SCAN+rVV10", "program": "dft", "energy_above_hull_meV_per_atom": 0, "magnetic_order": "ferromagnetic", "kind_of_order_is_decided_in_this_method": false}, "notes_on_the_results": {"notes": ["The remaining notes are on the crystal's structure and ground state.", "The magnetic order is undecided, since the lowest states are too close to rank with confidence. The spins lie 7.0 Å or more apart and hardly couple, so they would be paramagnetic at all but the lowest temperatures.", "The gap depends on the order: in r²SCAN+rVV10 and on the same k-points, another state, with opposed spins and no net moment, has a gap that is 0.15 eV wider."]}, "run_times": {"this_property": ["r²SCAN+rVV10 single point with band energies, 9 runs (22 atoms, 80 k-points, spin-polarised): from 14 s (bands at 16 k-points) to 3.5 min (bands at 252 k-points) on 16 vCPUs, summing to 17 min.", "BoltzTraP2, band interpolation and Boltzmann transport (22 atoms, 19 bands, 505 irreducible k-points): 12 s on 4 vCPUs (AMD EPYC).", "Together these used 4.5 vCPU-hours."]}}